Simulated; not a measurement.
{"property": "nucleation of a metal on a surface: a small cluster, flat against heaped", "metal": "W", "atoms": 2, "substrate": "bare ZrN(100)", "series": ["W clusters on bare ZrN(100), by the number of atoms", "Clusters of 2 atoms on bare ZrN(100), by the metal", "Clusters of 2 W atoms, by the substrate"], "slab": "The slab was cut from the bulk crystal, with 4 atomic layers. The lowest 2 are held at the bulk's places. Its cell has 104 atoms. ", "method": "Plane-wave PAW DFT, with a dipole correction, a 3×3 k-mesh and 0.15 eV of Gaussian smearing, from which the energies are extrapolated to none. r²SCAN+rVV10 (cutoff 510 eV) chose the structures. RPBE (510 eV) and PBEsol (510 eV) relaxed those again wherever they give a value, with no wider search. All are on r²SCAN+rVV10's lattice. In the DFT code each final energy had a search for lower electronic states with collinear spins, which doesn't try every magnetic order. There is no spin–orbit, zero-point or thermal term, and no vibrations were calculated. The free atom is in each method's lowest state, which needn't be the real atom's.", "search": "The learned potentials PET-MAD-S v1.6.0 and PET-OMat-S v1.0.0 (with D3) and a third one relaxed 350 random, grown and altered starts, and any that split or came within 4.3 Å of its periodic image was dropped. r²SCAN+rVV10 at 450 eV on a 2×2 k-mesh shifted off Γ began to relax 3 of their low structures, and went on with 2, of which 2 had the full settings. A potential also chose some of the relaxations' steps, but every structure here ends on DFT's own forces (at most 0.06 eV/Å, or 0.08 in the other relaxed methods).", "definitions": "A cluster is heaped if an atom sits on top of others, or stands over 1.2 Å above one and clearly further from the slab, so an upright one counts. Any other is called flat, and can be tilted, puckered or even three-dimensional. Either may be a saddle. One under which a bond of the slab has parted counts apart, as reacted. Reactions, alloying and defects weren't searched for. But for their difference, the energies are of the lower of flat and heaped, and a positive binding is a gain.", "known_errors": "This method missed our own marks against measurements. In r²SCAN+rVV10, dimers' binding on metals had a median error of 47% (0.09 eV; always guessing the measured median gives 34%), too strong in 6 of 14, with the right sign in 10 of 11 changes over 0.1 eV. Lone atoms' binding, nearly all on metals, had a median error of 26% (0.53 eV; always guessing the measured median gives 15%), too strong in 21 of 26, with the right sign in 48 of 62 changes over 0.1 eV. Whether the flat cluster of six is the lower gave the observed wetting in 50 of 59 pairs, and wrongly said 'wets' in 9 and 'does not wet' in 0, while guessing that metals alone are wetted gets 50. No nitride, silica or passivated face was among these. A search of twice the effort from another seed, on 25 random pairs of this sort, ended over 0.1 eV lower for 8 of 129 structures and as much higher for 1 (by at most 1.2 eV, or 11% of that one's binding against free atoms). It found 6 forms that the first hadn't, and missed 3. With a denser mesh (and a metal one layer thicker) or a wider sheet, the binding per atom of 12 clusters of four against free atoms moved by at most 0.09 eV (2%). Heaped less flat moved by at most 0.11 eV (10% of its mean size), but for one case whose new search missed the lowest heap, by 2.0 eV.", "energies_eV": {"binding per atom, against lone adatoms": {"r²SCAN+rVV10": 0.98, "RPBE": 1.02, "PBEsol": 1.14}, "binding of the last atom, against a lone adatom": {"r²SCAN+rVV10": 1.96, "RPBE": 2.05, "PBEsol": 2.27}, "energy per atom over the bulk metal": {"r²SCAN+rVV10": 3.29, "RPBE": 3.1, "PBEsol": 3.21}, "binding per atom, against free atoms": {"r²SCAN+rVV10": 5.06, "RPBE": 4.55, "PBEsol": 5.93}}, "agreement_on_the_sign": {"binding per atom, against lone adatoms": "all 3 methods agree"}, "forms_not_found": {"heaped": "The potentials' search gave no heaped structure, so DFT tried none."}, "structures_in_r²SCAN+rVV10": {"surface_cell_ang": [[11.67, 0.0], [0.0, 11.67]], "flat": {"shape": "a line", "raised_atoms": 0, "distances_between_neighbours_ang": [2.4], "each_atom's_nearest_in_the_slab_ang": ["N 1.98", "N 1.98"], "heights_over_the_clean_slab's_highest_atom_but_H_ang": [1.82, 1.82], "largest_move_of_a_slab_atom_but_H_ang": 0.18, "bader_charge_e": -0.56, "atoms'_Hirshfeld_moments_muB": [0.9, 0.9], "moment_of_the_cell_muB": 2.5, "work_function_eV": 3.16, "binding_within_the_cluster_lifted_off_and_frozen_eV": 3.21, "binding_of_that_frozen_cluster_to_the_slab_eV": 6.92, "distance_to_its_periodic_image_ang": 9.8, "atoms_from_its_middle_ang": ["W -1.00 0.66 0.00", "W 1.00 -0.66 0.00"], "nearest_slab_atoms_ang": ["N 1.33 -0.88 -1.94", "N -1.33 0.88 -1.94", "Zr -0.98 -1.46 -1.86", "Zr 0.98 1.46 -1.86", "Zr -1.79 3.18 -1.87", "Zr 1.79 -3.18 -1.87", "Zr -3.64 0.43 -1.86", "Zr 3.64 -0.43 -1.86"]}}, "lone_adatom": {"binding_against_the_free_atom_eV": {"r²SCAN+rVV10": 4.08, "RPBE": 3.53, "PBEsol": 4.79}, "in_r²SCAN+rVV10": {"each_atom's_nearest_in_the_slab_ang": ["N 1.94"], "heights_over_the_clean_slab's_highest_atom_but_H_ang": [1.72], "largest_move_of_a_slab_atom_but_H_ang": 0.22, "bader_charge_e": -0.58, "atoms'_Hirshfeld_moments_muB": [0.0], "moment_of_the_cell_muB": 0.0, "work_function_eV": 2.49}}, "free_atom's_unpaired_electrons": {"r²SCAN+rVV10": 6.0, "RPBE": 6.0, "PBEsol": 6.0}, "bulk_metal_cohesive_energy_eV": {"r²SCAN+rVV10": 8.35, "RPBE": 7.66, "PBEsol": 9.14}, "clean_slab_in_r²SCAN+rVV10": {"work_function_eV": 2.29}, "run_times": ["relaxations with a learned potential, and not DFT, 3 runs (105 to 106 atoms): 3 to 12 s each on one shared H100.", "search for a cluster's structures on the learned potential PET-MAD-S v1.6.0, 2 runs (105 to 106 atoms): 132 to 342 s each on 8 vCPUs (Intel Xeon).", "search for a cluster's structures on the learned potential PET-OMat-S v1.0.0, 2 runs (105 to 106 atoms): 88 to 299 s each on 8 vCPUs (Intel Xeon).", "r²SCAN+rVV10 points of a first look at a cluster, in the DFT code, 2 runs (105 to 106 atoms): 307 to 1,477 s each on 16 vCPUs (Intel Xeon).", "r²SCAN+rVV10 points of a first look at a cluster (first steps chosen on PET-MAD-S v1.6.0, corrected to them), in the DFT code (106 atoms): 342 s on 16 vCPUs (Intel Xeon 6975P-C).", "r²SCAN+rVV10 points of a first look at a cluster (first steps chosen on PET-OMat-S v1.0.0, corrected to them), in the DFT code, 2 runs (105 to 106 atoms): 482 to 515 s each on 16 vCPUs (Intel Xeon).", "r²SCAN+rVV10 points that relax a cluster, with the search for lower states (first steps chosen on PET-MAD-S v1.6.0, corrected to them), in the DFT code (106 atoms): 2,094 s on 32 vCPUs (Intel Xeon).", "r²SCAN+rVV10 points that relax a cluster, with the search for lower states, in the DFT code (106 atoms): 2,791 s on 32 vCPUs (AMD EPYC 9755).", "RPBE points that relax a cluster, with the search for lower states (first steps chosen on PET-MAD-S v1.6.0, corrected to them), in the DFT code (106 atoms): 1,266 s on 32 vCPUs (AMD EPYC 9755).", "PBEsol points that relax a cluster, with the search for lower states (first steps chosen on PET-MAD-S v1.6.0, corrected to them), in the DFT code (106 atoms): 1,673 s on 32 vCPUs (AMD EPYC 9755).", "r²SCAN+rVV10 single points of a cluster lifted off its slab, with the search for lower states, in the DFT code (2 atoms): 124 s on 8 vCPUs (Intel Xeon).", "r²SCAN+rVV10 relaxation of a clean slab (104 atoms): 687 s on 16 vCPUs (AMD EPYC).", "test of whether clusters break a slab's bonds, on the learned potential PET-MAD-S v1.6.0 (108 atoms): 156 s on 4 vCPUs (Intel Xeon).", "test of whether clusters break a slab's bonds, on the learned potential PET-OMat-S v1.0.0 (108 atoms): 86 s on 4 vCPUs (Intel Xeon).", "drawing of a cluster's random starts, 14 runs (105 to 110 atoms): 1 to 3 s each on 4 vCPUs (AMD EPYC, Intel Xeon).", "r²SCAN+rVV10 points that relax a cluster, with the search for lower states (first steps chosen on PET-OMat-S v1.0.0, corrected to them), in the DFT code (105 atoms): 6,482 s on 32 vCPUs (Intel Xeon).", "RPBE relaxation of a clean slab, 2 runs (104 atoms): 42 to 784 s each on 16 vCPUs (AMD EPYC).", "RPBE points that relax a cluster, with the search for lower states (first steps chosen on PET-OMat-S v1.0.0, corrected to them), in the DFT code (105 atoms): 229 s on 32 vCPUs (AMD EPYC).", "PBEsol relaxation of a clean slab, 2 runs (104 atoms): 45 to 915 s each on 16 vCPUs (AMD EPYC).", "PBEsol points that relax a cluster, with the search for lower states (first steps chosen on PET-OMat-S v1.0.0, corrected to them), in the DFT code (105 atoms): 693 s on 32 vCPUs (AMD EPYC 9755).", "r²SCAN+rVV10 single point of a clean slab, with the search for lower states, in the DFT code (104 atoms): 641 s on 16 vCPUs (AMD EPYC).", "r²SCAN+rVV10 states of a free atom in the DFT code (1 atoms): 32 s on 8 vCPUs (AMD EPYC).", "r²SCAN+rVV10 relaxation of a bulk metal in the DFT code (1 atoms): 8 s on 8 vCPUs (AMD EPYC).", "RPBE single point of a clean slab, with the search for lower states, in the DFT code (104 atoms): 380 s on 16 vCPUs (AMD EPYC).", "RPBE states of a free atom in the DFT code (1 atoms): 16 s on 8 vCPUs (AMD EPYC).", "RPBE relaxation of a bulk metal in the DFT code (1 atoms): 8 s on 8 vCPUs (AMD EPYC).", "PBEsol single point of a clean slab, with the search for lower states, in the DFT code (104 atoms): 379 s on 16 vCPUs (AMD EPYC).", "PBEsol states of a free atom in the DFT code (1 atoms): 14 s on 8 vCPUs (AMD EPYC).", "PBEsol relaxation of a bulk metal in the DFT code (1 atoms): 8 s on 8 vCPUs (AMD EPYC)."]}